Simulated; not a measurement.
{"material": "P2₁/m PbTi₃O₇(001) on Cmcm AgCuS(001)", "family": "junctions of semiconductors and insulators", "design": {"substrate": "AgCuS", "film": "PbTi3O7", "fit": 1}, "method": "One abrupt interface between two stoichiometric slabs in vacuum, at 0 K, with the film strained to the substrate. Indices are on the axes of each space group's standard setting. Each crystal was relaxed beforehand in r²SCAN+rVV10 in VASP. The learned potential PET-MAD ranked its faces and endings, and with D3 chose the arrangement, and but for magnetic metals and some other magnets set the film's thinning and inner displacements and each slab's far face, which DFT holds as they are. r²SCAN+rVV10 in our DFT code (PAW, 480 eV, dipole correction) relaxed up to 6 Å on each side of the interface, and the same atoms of each slab alone, for up to three pairs of endings. The values are those of the pair with the highest work of separation less the cost of its two cuts, which is the potential's. Band edges are those of the unstrained bulk crystals in HSE06, plus any spin–orbit shift, lined up by the atoms' potentials in each slab's middle, and followed to the interface along any field there. The spin–orbit shifts of PbTi₃O₇ are HSE06's own, on that build. They're how far the whole zone's edges move, against the mean potential, when the coupling is turned on. The spin–orbit shifts of AgCuS are from r²SCAN in VASP. A bare slab's levels follow its field only until a band edge reaches the Fermi level, but the dipole follows it all the way, as the joined cell's levels do.", "check_against_measurements": {"summary": "The valence offsets were compared with published measurements on 103 pairs, whatever face was measured, and the conduction offsets on 40, many of them derived from measured gaps. They were 0.91 and 0.93 eV off (root mean square). Half of the valence offsets were within 0.38 eV, but 19 missed by over 1 eV, and the worst by 3.9 eV. Sorted afterwards, those with a face that is said to be made neutral by a partly filled plane, or with a warning of a field, did no better than predicting no change, and those with a gap of over 6 eV were about 1.2 eV off. The work and the dipole are unchecked. About a fifth of the library was added after this comparison: most of its magnets, ordered alloys and semimetals, every crystal of over 24 atoms, and those with Pr, Nd or a noble gas.", "properties": {"valence offset": {"bar": "missed, with a mean error in a change of 0.92 eV, against a bar of 0.35 and 1.76 for predicting no change", "least_change_taken_as_resolved": "0.95 eV"}, "conduction offset": {"bar": "missed, with a mean error in a change of 0.70 eV, against a bar of 0.35 and 1.42 for predicting no change", "least_change_taken_as_resolved": "0.95 eV"}}}, "warnings": ["Nothing tests how far the two crystals would react in time, or whether this interface could be grown. Other faces, endings or oxygen contents can give very different values."], "caution": "Some of these results are doubtful; see the notes after them.", "substrate": {"formula": "AgCuS", "space_group": "Cmcm", "lattice_lengths_A": [3.934, 6.718, 8.112], "face": "(001)", "cells_in_the_ending": 4, "outer_planes_before_relaxing": "Cu₄S₃, Ag₄ at 2.0 Å", "on_the_relaxed_bare_face": "each element's outermost atom lies at a depth of 0.0 Å for S, 0.6 Å for Cu and 1.6 Å for Ag", "hse06_gap_eV": 1.13, "r2scan_rvv10_gap_without_spin_orbit_coupling_eV": 0.47, "spin_orbit_coupling_included": true, "bare_ionisation_energy_eV": null, "bare_electron_affinity_eV": null}, "film": {"formula": "PbTi3O7", "space_group": "P2_1/m", "lattice_lengths_A": [6.585, 3.808, 10.722], "face": "(001)", "cells_in_the_ending": 1, "outer_planes_before_relaxing": "O, TiO at 0.8 Å, O at 1.0 Å, Ti at 1.6 Å", "on_the_relaxed_bare_face": "each element's outermost atom lies at a depth of 0.0 Å for O, 0.6 Å for Ti and 5.6 Å for Pb", "note": "The lattice lengths are the unstrained crystal's, and the bare levels the strained film's.", "hse06_gap_eV": 3.26, "r2scan_rvv10_gap_without_spin_orbit_coupling_eV": 2.32, "spin_orbit_coupling_included": true, "bare_ionisation_energy_eV": 7.1, "bare_electron_affinity_eV": 3.84}, "fit": "2 cells of PbTi₃O₇(001) on 4 of AgCuS(001), with [110] along [1-10], in 52.9 Å² and 160 atoms; the film is strained by +3.3% and +2.0% in the plane and −2.1% along its normal", "values": {"valence_offset_eV": -1.41, "conduction_offset_eV": 0.72, "work_of_separation_J_per_m2": 0.84, "shortest_distance_across_A": 1.99, "interface_dipole_eV": 0.17, "alignment": "straddling (type I), with the lower conduction edge in AgCuS and the higher valence edge in AgCuS"}, "standard_errors": {}, "definitions": {"valence_offset_eV": "The film's valence edge less the substrate's.", "conduction_offset_eV": "The film's conduction edge less the substrate's.", "work_of_separation_J_per_m2": "The energy to part the interface into two relaxed slabs, with the film still strained.", "shortest_distance_across_A": "The shortest distance between an atom of the substrate and one of the film.", "interface_dipole_eV": "How far joining raises the film's levels against the substrate's, from where a common vacuum level puts them."}, "search": ["the learned potential PET-MAD, with D3's dispersion, relaxed 128 placings of 6 pairs of endings, and has a work of separation of 0.92 J/m² for this one", "AgCuS(001) is made neutral by a partly filled outer plane, and ends, before relaxing and in 4 cells of its face, in Cu₄S₃, Ag₄ at 2.0 Å", "PbTi₃O₇ ends, before relaxing and in one cell of its face, in O, TiO at 0.8 Å, O at 1.0 Å, Ti at 1.6 Å"], "other_endings": ["in the same DFT with PbTi₃O₇ ending in PbO, TiO at 0.9 Å, O at 1.3 Å, O₂ at 2.5 Å, which ranks 0.12 J/m² behind: valence offset −1.64 eV, conduction offset +0.50 eV, dipole −0.72 eV and work of separation 0.73 J/m², with a bare ionisation energy of 6.44 eV for PbTi₃O₇ and O–Cu nearest across (its joined cell's furthest atom, of Cu, moved 2.24 Å; less sure, for a field in a slab, next to no gap in the joined cell, states deep in a bare slab's gap, a rearranged joined cell and a rearranged bare slab)", "in the same DFT with AgCuS ending in S, Ag₄ at 2.0 Å and PbTi₃O₇ ending in PbO, TiO at 0.9 Å, O at 1.3 Å, O₂ at 2.5 Å, which ranks 0.18 J/m² behind: valence offset −2.10 eV, conduction offset +0.04 eV, dipole −0.34 eV and work of separation 0.67 J/m², with a bare ionisation energy of 4.68 eV for AgCuS, a bare ionisation energy of 6.44 eV for PbTi₃O₇ and O–Ag nearest across (its joined cell's furthest atom, of S, moved 1.86 Å; less sure, for a field in a slab, states deep in a bare slab's gap, a rearranged joined cell and a rearranged bare slab)"], "bonding": "shortest distance across 1.99 Å (O–Cu, the film's atom first); contacts within 1.17 times their covalent radii and 0.7 Å of both atoms' shortest: O–Cu 3.8 per nm² at 1.99 Å, Ti–S 3.8 per nm² at 2.63 Å", "structure": {"cell_A": [[7.785, 0.0, 0.0], [-3.81, 6.79, 0.0], [0.0, 0.0, 60.48]], "symbols": "S Ag Ag Ag Ag Cu S Cu S Cu S Cu S Ag Ag Ag Ag Cu S Cu S Cu S Cu S Ag Ag Ag Ag Cu S Cu S Cu S Cu S Ag Ag Ag Ag Cu S Cu S Cu S Cu S Ag Ag Ag Ag Cu S Cu S Cu S Cu S Ag Ag Ag Ag Cu Cu S Cu S Cu S O Pb Ti O O O O Ti Pb O O Ti O O Ti O O Ti O O Ti O O Pb Ti O O O O Ti Pb O O Ti O O Ti O O Ti O O Ti O O Pb Ti O O O O Ti Pb O O Ti O O Ti O O Ti O O Ti O O Pb Ti O O O O Ti Pb O O Ti O O Ti O O Ti O O Ti O", "substrate_atoms": 72, "positions_from_the_learned_potential_A": [[5.11, 3.82, 7.61], [-2.55, 5.43, 9.39], [-1.18, 2.94, 9.27], [3.59, 0.18, 9.92], [3.76, 2.97, 9.4], [3.56, 4.76, 11.6], [1.62, 5.89, 11.38], [5.58, 1.33, 11.64], [3.57, 2.49, 11.79], [-0.24, 4.66, 11.63], [-2.24, 5.86, 11.77], [1.71, 1.28, 11.53], [-0.25, 2.42, 11.44], [7.72, 0.07, 13.38], [-1.74, 3.3, 13.45], [0.4, 6.6, 13.54], [1.9, 3.42, 13.38], [2.74, 5.23, 15.46], [4.71, 4.08, 15.46], [4.65, 1.84, 15.46], [6.61, 0.69, 15.46], [-1.15, 5.23, 15.46], [0.81, 4.08, 15.46], [0.76, 1.84, 15.46], [2.72, 0.69, 15.46], [0.0, 0.0, 17.49], [-1.9, 3.39, 17.49], [0.08, 6.79, 17.49], [1.99, 3.39, 17.49], [3.22, 4.95, 19.52], [1.26, 6.1, 19.52], [5.12, 1.56, 19.52], [3.16, 2.71, 19.52], [-0.67, 4.95, 19.52], [-2.63, 6.1, 19.52], [1.23, 1.56, 19.52], [-0.73, 2.71, 19.52], [0.0, 0.0, 21.54], [-1.9, 3.39, 21.54], [0.08, 6.79, 21.54], [1.99, 3.39, 21.54], [2.74, 5.23, 23.57], [4.71, 4.08, 23.57], [4.65, 1.84, 23.57], [6.61, 0.69, 23.57], [-1.15, 5.23, 23.57], [0.81, 4.08, 23.57], [0.76, 1.84, 23.57], [2.72, 0.69, 23.57], [0.0, 0.0, 25.6], [-1.9, 3.39, 25.6], [0.08, 6.79, 25.6], [1.99, 3.39, 25.6], [3.49, 4.79, 27.68], [1.54, 5.94, 27.46], [5.47, 1.41, 27.39], [3.5, 2.57, 27.36], [-0.37, 4.73, 27.4], [-2.35, 5.88, 27.37], [1.58, 1.35, 27.46], [-0.38, 2.51, 27.61], [4.34, 5.93, 29.99], [5.73, 3.49, 29.99], [3.6, 0.18, 29.03], [2.93, 3.51, 30.02], [1.7, 5.86, 30.71], [4.26, 1.41, 31.21], [6.47, 0.99, 31.0], [-0.95, 5.79, 31.23], [0.49, 4.08, 31.01], [0.43, 2.04, 29.76], [2.1, 1.06, 30.97], [3.53, 2.48, 52.87], [5.68, 3.5, 52.58], [-3.43, 6.56, 51.62], [1.58, 1.34, 51.41], [6.6, 0.67, 51.63], [5.71, 3.49, 50.24], [3.02, 2.78, 49.84], [4.19, 4.36, 49.59], [5.89, 1.08, 49.46], [0.55, 1.96, 48.91], [4.44, 4.22, 47.7], [0.76, 1.88, 47.11], [-0.96, 2.84, 46.88], [7.59, 0.09, 46.75], [5.39, 3.61, 46.18], [4.21, 2.06, 45.77], [3.52, 4.76, 45.27], [-3.46, 6.61, 44.85], [-1.84, 3.33, 44.28], [6.7, 0.58, 44.14], [4.99, 1.55, 43.92], [3.32, 2.6, 43.32], [5.23, 1.45, 42.13], [-0.03, 2.31, 41.89], [3.64, 2.48, 41.35], [4.78, 4.0, 41.1], [4.02, 6.69, 40.92], [-0.75, 2.73, 39.72], [4.3, 2.03, 39.54], [5.45, 3.57, 39.28], [7.13, 0.34, 38.75], [3.84, 4.58, 38.51], [5.75, 3.45, 37.32], [4.01, 4.45, 36.71], [0.37, 2.07, 36.51], [3.07, 2.76, 36.37], [-1.03, 2.89, 35.83], [5.64, 1.26, 35.43], [4.73, 4.06, 34.88], [3.44, 2.53, 34.41], [-0.63, 2.63, 33.89], [4.01, 6.71, 33.69], [6.26, 1.03, 33.61], [4.58, 1.89, 33.1], [-2.27, 5.87, 52.87], [3.69, 0.11, 52.58], [2.36, 3.16, 51.62], [3.56, 4.74, 51.41], [0.8, 4.07, 51.63], [3.72, 0.1, 50.24], [-2.78, 6.18, 49.84], [2.2, 0.96, 49.59], [0.09, 4.47, 49.46], [2.54, 5.36, 48.91], [2.45, 0.83, 47.7], [2.74, 5.28, 47.11], [1.03, 6.23, 46.88], [1.79, 3.49, 46.75], [3.41, 0.21, 46.18], [-1.59, 5.46, 45.77], [1.54, 1.36, 45.27], [2.34, 3.21, 44.85], [0.15, 6.72, 44.28], [0.91, 3.97, 44.14], [-0.81, 4.95, 43.92], [-2.48, 5.99, 43.32], [-0.57, 4.84, 42.13], [1.96, 5.71, 41.89], [-2.16, 5.87, 41.35], [2.79, 0.6, 41.1], [2.04, 3.29, 40.92], [1.24, 6.13, 39.72], [-1.5, 5.43, 39.54], [3.46, 0.17, 39.28], [1.33, 3.73, 38.75], [1.85, 1.19, 38.51], [3.76, 0.05, 37.31], [2.03, 1.05, 36.71], [2.34, 5.46, 36.49], [-2.73, 6.15, 36.36], [0.95, 6.29, 35.81], [-0.16, 4.65, 35.42], [2.73, 0.67, 34.87], [-2.37, 5.91, 34.41], [1.32, 6.03, 33.87], [2.05, 3.35, 33.69], [0.44, 4.4, 33.6], [-1.26, 5.24, 33.09]], "relaxed_positions_A": [[5.11, 3.82, 7.61], [-2.55, 5.43, 9.39], [-1.18, 2.94, 9.27], [3.59, 0.18, 9.92], [3.76, 2.97, 9.4], [3.56, 4.76, 11.6], [1.62, 5.89, 11.38], [5.58, 1.33, 11.64], [3.57, 2.49, 11.79], [-0.24, 4.66, 11.63], [-2.24, 5.86, 11.77], [1.71, 1.28, 11.53], [-0.25, 2.42, 11.44], [7.72, 0.07, 13.38], [-1.74, 3.3, 13.45], [0.4, 6.6, 13.54], [1.9, 3.42, 13.38], [2.74, 5.23, 15.46], [4.71, 4.08, 15.46], [4.65, 1.84, 15.46], [6.61, 0.69, 15.46], [-1.15, 5.23, 15.46], [0.81, 4.08, 15.46], [0.76, 1.84, 15.46], [2.72, 0.69, 15.46], [0.0, 0.0, 17.49], [-1.9, 3.39, 17.49], [0.08, 6.79, 17.49], [1.99, 3.39, 17.49], [3.22, 4.95, 19.52], [1.26, 6.1, 19.52], [5.12, 1.56, 19.52], [3.16, 2.71, 19.52], [-0.67, 4.95, 19.52], [-2.63, 6.1, 19.52], [1.23, 1.56, 19.52], [-0.73, 2.71, 19.52], [0.0, 0.0, 21.54], [-1.9, 3.39, 21.54], [0.08, 6.79, 21.54], [1.99, 3.39, 21.54], [2.74, 5.23, 23.57], [4.71, 4.08, 23.57], [4.65, 1.84, 23.57], [6.61, 0.69, 23.57], [-1.15, 5.23, 23.57], [0.81, 4.08, 23.57], [0.76, 1.84, 23.57], [2.72, 0.69, 23.57], [0.0, 0.0, 25.6], [-1.9, 3.39, 25.6], [0.08, 6.79, 25.6], [1.99, 3.39, 25.6], [3.47, 4.81, 27.67], [1.52, 5.95, 27.46], [5.42, 1.43, 27.42], [3.44, 2.58, 27.4], [-0.41, 4.76, 27.42], [-2.38, 5.92, 27.4], [1.5, 1.4, 27.5], [-0.45, 2.54, 27.68], [4.35, 5.94, 30.01], [5.74, 3.48, 30.03], [3.54, 0.2, 29.03], [2.92, 3.49, 30.01], [1.69, 5.85, 30.63], [4.25, 1.4, 31.22], [6.44, 0.98, 31.02], [-0.97, 5.78, 31.22], [0.48, 4.09, 31.02], [0.42, 2.04, 29.83], [2.06, 1.07, 31.08], [3.53, 2.49, 52.89], [5.68, 3.51, 52.6], [-3.43, 6.56, 51.64], [1.58, 1.35, 51.43], [6.6, 0.68, 51.65], [5.71, 3.5, 50.27], [3.02, 2.79, 49.87], [4.19, 4.36, 49.62], [5.89, 1.08, 49.49], [0.56, 1.97, 48.93], [4.44, 4.23, 47.73], [0.76, 1.89, 47.13], [-0.96, 2.84, 46.91], [7.59, 0.1, 46.77], [5.4, 3.61, 46.2], [4.21, 2.07, 45.79], [3.53, 4.76, 45.29], [-3.46, 6.61, 44.87], [-1.84, 3.34, 44.31], [6.71, 0.59, 44.17], [4.99, 1.56, 43.94], [3.32, 2.6, 43.34], [5.23, 1.45, 42.15], [-0.02, 2.32, 41.92], [3.64, 2.48, 41.38], [4.78, 4.01, 41.12], [4.03, 6.69, 40.95], [-0.74, 2.74, 39.74], [4.3, 2.04, 39.56], [5.45, 3.58, 39.3], [7.13, 0.35, 38.77], [3.84, 4.59, 38.54], [5.75, 3.45, 37.34], [4.03, 4.44, 36.73], [0.37, 2.07, 36.53], [3.08, 2.75, 36.37], [-1.02, 2.89, 35.85], [5.65, 1.25, 35.46], [4.74, 4.06, 34.9], [3.45, 2.53, 34.43], [-0.63, 2.63, 33.92], [4.02, 6.71, 33.7], [6.27, 1.02, 33.64], [4.59, 1.88, 33.12], [-2.27, 5.88, 52.89], [3.69, 0.11, 52.6], [2.37, 3.17, 51.64], [3.57, 4.75, 51.43], [0.81, 4.08, 51.65], [3.73, 0.1, 50.27], [-2.78, 6.19, 49.87], [2.2, 0.97, 49.62], [0.1, 4.48, 49.49], [2.54, 5.36, 48.93], [2.45, 0.83, 47.73], [2.75, 5.29, 47.13], [1.03, 6.24, 46.91], [1.79, 3.5, 46.77], [3.41, 0.22, 46.2], [-1.59, 5.47, 45.79], [1.54, 1.37, 45.29], [2.34, 3.22, 44.87], [0.15, 6.73, 44.31], [0.91, 3.98, 44.17], [-0.81, 4.95, 43.94], [-2.48, 6.0, 43.34], [-0.56, 4.85, 42.15], [1.97, 5.71, 41.92], [-2.15, 5.88, 41.38], [2.79, 0.61, 41.12], [2.04, 3.3, 40.95], [1.24, 6.14, 39.74], [-1.5, 5.44, 39.56], [3.46, 0.18, 39.3], [1.33, 3.74, 38.77], [1.86, 1.19, 38.54], [3.76, 0.06, 37.33], [2.05, 1.05, 36.73], [2.36, 5.46, 36.52], [-2.72, 6.15, 36.37], [0.97, 6.29, 35.84], [-0.15, 4.64, 35.45], [2.74, 0.67, 34.88], [-2.36, 5.91, 34.42], [1.33, 6.03, 33.9], [2.06, 3.36, 33.7], [0.45, 4.39, 33.64], [-1.24, 5.25, 33.12]], "largest_force_eV_per_A": 0.035}, "notes_on_the_results": {"warnings": ["The slab of AgCuS carries a field, by which its levels are put 0.30 eV higher at the interface than in its middle. The values are less sure for that.", "Alone, the slab of AgCuS has states deep in its gap, as a face that isn't fully reconstructed does. Its bare levels, the dipole and the work may therefore be far from a real surface's, and so may the line-up where the crystals hardly bond.", "The joined cell has next to no gap in r²SCAN, so the offsets depend on how the states there are filled.", "The joined cell has rearranged, moving an atom of Cu in AgCuS by 1.9 Å, and another search could end elsewhere.", "Alone, the slab of AgCuS has rearranged, moving an atom of Ag by 2.0 Å. Its bare levels are that slab's, and the work is measured against it.", "The comparison with measurements had no search of the whole zone, and took every spin–orbit shift from r²SCAN, so it doesn't test how the edges of PbTi₃O₇ are found here."], "why_null": "Values of bare_ionisation_energy_eV and bare_electron_affinity_eV that aren't known to be sound are left out."}, "run_times": ["structure search with the learned potential PET-MAD and D3 (160 atoms): 836 s on 16 vCPUs (AMD EPYC).", "r²SCAN+rVV10 potentials and edges of a bulk crystal in our DFT code, 2 runs (6 to 22 atoms): 9 to 18 s each on 16 vCPUs (AMD EPYC).", "HSE06 band edges of a bulk crystal in our DFT code (6 atoms): 13 s on 16 vCPUs (AMD EPYC).", "HSE06 band edges of a bulk crystal in our DFT code (22 atoms): 10 s on 60 vCPUs (AMD EPYC).", "r²SCAN+rVV10 relaxation of a slab in our DFT code, 7 runs (72 to 160 atoms): 107 to 2,088 s each on 16 vCPUs (AMD EPYC, Intel Xeon).", "r²SCAN+rVV10 single point of a slab in our DFT code, 7 runs (72 to 160 atoms): 72 to 1,224 s each on 16 vCPUs (AMD EPYC, Intel Xeon).", "HSE06 band edges of AgCuS, at listed points and over the zone, in our DFT code (6 atoms): 13 s on 16 vCPUs (AMD EPYC).", "HSE06 band edges of PbTi₃O₇, at listed points and over the zone, in our DFT code (22 atoms): 24 s on 16 vCPUs (AMD EPYC).", "HSE06 band edges of PbTi₃O₇ over the zone, without and with spin–orbit coupling, each started from r²SCAN, in our DFT code (22 atoms): 172 s on 16 vCPUs (Intel Xeon)."]}